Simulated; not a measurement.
{"series": "Ordered monolayers: R = phenyl; bare Mo(110); 4.09 molecules per nm²", "what_changes": "the head", "about": "These values are gathered from the members' own records, and the series may have further members that aren't given here. A pair of members is compared in the methods that have both. The methods disagree on it if two put it in opposite orders, each by more than any stated margin, and it's otherwise too close to tell if one is within that margin. Signs are counted likewise. A percentage is null where the mean size is within the margin. Agreement between methods doesn't show that they're right.", "quantities": [{"quantity": "the energy of the equation, per molecule, in eV", "methods_and_checks": ["Plane-wave PAW DFT in VASP 6.6.1, at 0 K with no vibrations. rev-vdW-DF2 relaxed the structures, and r²SCAN+rVV10, optB88-vdW and BEEF-vdW are single points on those. These calculations missed our marks against measured monolayers, as their changes of work function are off by 69 to 87%, mostly too negative, and their energies are unchecked. A second, harder search of 55 random layers found a packing over 0.1 eV lower for 3 of them, by up to 0.3 eV (16%). It moved their changes of work function, which depend strongly on the packing, by about 0.14 eV (12%) on average, and by up to 1.6 eV."], "members": [{"member": "R–COOH → RCOO* + ½ H₂", "note": "This layer is overcrowded: in rev-vdW-DF2 that of 3.58 per nm², at -3.18 eV a molecule, is lower even per area. A carboxylate has bent over, and binds through its carbon too, with two single C–O bonds. Its dipole is unlike the upright form's.", "rev-vdW-DF2": -2.58, "r²SCAN+rVV10": -2.75, "optB88-vdW": -2.73, "BEEF-vdW": -1.92}, {"member": "R–C≡CH → RCC* + ½ H₂", "rev-vdW-DF2": -3.71, "r²SCAN+rVV10": -4.0, "optB88-vdW": -3.65, "BEEF-vdW": -3.15}, {"member": "R–NH₂ → RNH₂*", "note": "Not every molecule has a bond to the face, going by distances. A ring has leant over, and binds the metal through its own carbons, so its values are unlike an upright layer's, which in BEEF-vdW is often the lower.", "rev-vdW-DF2": -1.9, "r²SCAN+rVV10": -2.06, "optB88-vdW": -1.88, "BEEF-vdW": -1.27}, {"member": "R–OH → RO* + ½ H₂", "note": "A ring has leant over, and binds the metal through its own carbons, so its values are unlike an upright layer's, which in BEEF-vdW is often the lower.", "rev-vdW-DF2": -2.12, "r²SCAN+rVV10": -2.27, "optB88-vdW": -2.11, "BEEF-vdW": -1.4}, {"member": "R–PO(OH)₂ → RPO₃* + H₂", "rev-vdW-DF2": -3.61, "r²SCAN+rVV10": -3.82, "optB88-vdW": -3.86, "BEEF-vdW": -3.17}, {"member": "R–PO(OH)₂ → RPO₃H* + ½ H₂", "note": "A ring has leant over, and binds the metal through its own carbons, so its values are unlike an upright layer's, which in BEEF-vdW is often the lower. A proton has passed between the cell's heads, which hold 0 and 2 acidic H, so the equation gives only their average form.", "rev-vdW-DF2": -3.21, "r²SCAN+rVV10": -3.48, "optB88-vdW": -3.27, "BEEF-vdW": -2.26}, {"member": "R–SH → RS* + ½ H₂", "note": "This layer is overcrowded: in rev-vdW-DF2 that of 3.58 per nm², at -3.37 eV a molecule, is lower even per area. A ring has leant over, and binds the metal through its own carbons, so its values are unlike an upright layer's, which in BEEF-vdW is often the lower.", "rev-vdW-DF2": -2.82, "r²SCAN+rVV10": -3.0, "optB88-vdW": -2.78, "BEEF-vdW": -2.14}, {"member": "R–SO₃H → RSO₃* + ½ H₂", "rev-vdW-DF2": -2.86, "r²SCAN+rVV10": -3.1, "optB88-vdW": -3.1, "BEEF-vdW": -2.48}], "agreement": {"margin": 0.1, "all methods": {"on_each_member's_sign": {"agree": 8, "disagree": 0}, "on_each_pair's_order": {"agree": 24, "disagree": 2, "too_close_to_tell": 2}}, "r²SCAN+rVV10 against rev-vdW-DF2": {"on_each_member's_sign": {"agree": 8, "disagree": 0}, "on_each_pair's_order": {"agree": 26, "disagree": 0, "too_close_to_tell": 2}, "mean_difference": -0.209, "mean_absolute_difference_as_percent_of_the_mean_size": 7.3, "mean_absolute_difference_in_changes_between_members_as_percent_of_their_mean_size": 8.0}, "optB88-vdW against rev-vdW-DF2": {"on_each_member's_sign": {"agree": 8, "disagree": 0}, "on_each_pair's_order": {"agree": 25, "disagree": 0, "too_close_to_tell": 3}, "mean_difference": -0.0712, "mean_absolute_difference_as_percent_of_the_mean_size": 3.6, "mean_absolute_difference_in_changes_between_members_as_percent_of_their_mean_size": 18.8}, "BEEF-vdW against rev-vdW-DF2": {"on_each_member's_sign": {"agree": 8, "disagree": 0}, "on_each_pair's_order": {"agree": 25, "disagree": 1, "too_close_to_tell": 2}, "mean_difference": 0.627, "mean_absolute_difference_as_percent_of_the_mean_size": 22.0, "mean_absolute_difference_in_changes_between_members_as_percent_of_their_mean_size": 26.2}}}, {"quantity": "the change of work function, in eV", "methods_and_checks": ["Plane-wave PAW DFT in VASP 6.6.1, at 0 K with no vibrations. rev-vdW-DF2 relaxed the structures, and r²SCAN+rVV10, optB88-vdW and BEEF-vdW are single points on those. These calculations missed our marks against measured monolayers, as their changes of work function are off by 69 to 87%, mostly too negative, and their energies are unchecked. A second, harder search of 55 random layers found a packing over 0.1 eV lower for 3 of them, by up to 0.3 eV (16%). It moved their changes of work function, which depend strongly on the packing, by about 0.14 eV (12%) on average, and by up to 1.6 eV."], "members": [{"member": "R–COOH → RCOO* + ½ H₂", "note": "This layer is overcrowded: in rev-vdW-DF2 that of 3.58 per nm², at -3.18 eV a molecule, is lower even per area. A carboxylate has bent over, and binds through its carbon too, with two single C–O bonds. Its dipole is unlike the upright form's.", "rev-vdW-DF2": -0.91, "r²SCAN+rVV10": -0.95, "optB88-vdW": -0.85, "BEEF-vdW": -0.75}, {"member": "R–C≡CH → RCC* + ½ H₂", "rev-vdW-DF2": -0.78, "r²SCAN+rVV10": -0.8, "optB88-vdW": -0.73, "BEEF-vdW": -0.62}, {"member": "R–NH₂ → RNH₂*", "note": "Not every molecule has a bond to the face, going by distances. A ring has leant over, and binds the metal through its own carbons, so its values are unlike an upright layer's, which in BEEF-vdW is often the lower.", "rev-vdW-DF2": -2.15, "r²SCAN+rVV10": -2.27, "optB88-vdW": -2.13, "BEEF-vdW": -2.01}, {"member": "R–OH → RO* + ½ H₂", "note": "A ring has leant over, and binds the metal through its own carbons, so its values are unlike an upright layer's, which in BEEF-vdW is often the lower.", "rev-vdW-DF2": -1.15, "r²SCAN+rVV10": -1.2, "optB88-vdW": -1.12, "BEEF-vdW": -0.97}, {"member": "R–PO(OH)₂ → RPO₃* + H₂", "rev-vdW-DF2": -1.69, "r²SCAN+rVV10": -1.7, "optB88-vdW": -1.63, "BEEF-vdW": -1.49}, {"member": "R–PO(OH)₂ → RPO₃H* + ½ H₂", "note": "A ring has leant over, and binds the metal through its own carbons, so its values are unlike an upright layer's, which in BEEF-vdW is often the lower. A proton has passed between the cell's heads, which hold 0 and 2 acidic H, so the equation gives only their average form.", "rev-vdW-DF2": -0.41, "r²SCAN+rVV10": -0.44, "optB88-vdW": -0.36, "BEEF-vdW": -0.25}, {"member": "R–SH → RS* + ½ H₂", "note": "This layer is overcrowded: in rev-vdW-DF2 that of 3.58 per nm², at -3.37 eV a molecule, is lower even per area. A ring has leant over, and binds the metal through its own carbons, so its values are unlike an upright layer's, which in BEEF-vdW is often the lower.", "rev-vdW-DF2": -1.6, "r²SCAN+rVV10": -1.69, "optB88-vdW": -1.55, "BEEF-vdW": -1.42}, {"member": "R–SO₃H → RSO₃* + ½ H₂", "rev-vdW-DF2": -2.81, "r²SCAN+rVV10": -2.95, "optB88-vdW": -2.77, "BEEF-vdW": -2.64}], "agreement": {"margin": 0.3, "all methods": {"on_each_member's_sign": {"agree": 7, "disagree": 0, "too_close_to_tell": 1}, "on_each_pair's_order": {"agree": 25, "disagree": 0, "too_close_to_tell": 3}}, "r²SCAN+rVV10 against rev-vdW-DF2": {"on_each_member's_sign": {"agree": 8, "disagree": 0}, "on_each_pair's_order": {"agree": 25, "disagree": 0, "too_close_to_tell": 3}, "mean_difference": -0.0625, "mean_absolute_difference_as_percent_of_the_mean_size": 4.3, "mean_absolute_difference_in_changes_between_members_as_percent_of_their_mean_size": 6.1}, "optB88-vdW against rev-vdW-DF2": {"on_each_member's_sign": {"agree": 8, "disagree": 0}, "on_each_pair's_order": {"agree": 25, "disagree": 0, "too_close_to_tell": 3}, "mean_difference": 0.045, "mean_absolute_difference_as_percent_of_the_mean_size": 3.1, "mean_absolute_difference_in_changes_between_members_as_percent_of_their_mean_size": 1.7}, "BEEF-vdW against rev-vdW-DF2": {"on_each_member's_sign": {"agree": 7, "disagree": 0, "too_close_to_tell": 1}, "on_each_pair's_order": {"agree": 25, "disagree": 0, "too_close_to_tell": 3}, "mean_difference": 0.169, "mean_absolute_difference_as_percent_of_the_mean_size": 11.7, "mean_absolute_difference_in_changes_between_members_as_percent_of_their_mean_size": 2.2}}}]}